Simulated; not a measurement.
{"formula": "Y3MgC3", "space_group": "Pmma", "property": "orbital make-up of the electronic states", "method": {"name": "r²SCAN+rVV10, with Löwdin's projections of the states", "program": "our DFT code", "known_error": "In our tests on 61 crystals, our DFT code and VASP agreed within 0.05 eV on a centre and 1 point on a share nine times in ten, but another choice of orbitals often changes a share by 10 to 60% of itself, and typically moves a centre by 0.1 eV, or by 0.3 for an early metal's d and 0.7 for a metal's p."}, "notes": ["Our DFT code projects the states on free atoms' orbitals, made orthogonal by Löwdin's method, and our own script averages over energy, so counts and shares are approximate.", "A shell's centre is the mean energy of the middle 80% of its filled states, over all its element's atoms, and its marks are the means around their 10% and 90% points. Its count includes its share of the bonds, so a formally empty shell has one too.", "Energies are from the Fermi level, and states are counted down to −17 eV. A shell may have gaps between its marks, so its centre is a mean and needn't be a level. Weight in a distant band can pull a mark far out, and the centre too.", "Densities of states are of both spins, and are converged to about 5%, except beside narrow peaks and in dips. Those at the Fermi level are averaged over about 0.1 eV, so beside a steep edge they take in its tail.", "The rest of the states lies in shells that aren't named, such as most elements' outer s, or in no orbital, as between the atoms. Most metals' empty p shells aren't projected on, so their neighbours' counts and shares take in part of that weight.", "The d shell of Y is wide enough to take in part of the neighbours' states, so its weight in the filled states and at the Fermi level can be too high."], "values": {"filled_shells": {"Y 4d": {"electrons_per_atom": 2.0, "centre_eV": -2.46, "lower_mark_eV": -7.8, "upper_mark_eV": -0.4}, "C 2p": {"electrons_per_atom": 3.2, "centre_eV": -3.54, "lower_mark_eV": -7.7, "upper_mark_eV": -1.1}}, "states_at_the_fermi_level_per_eV_per_atom": 0.28, "mean_states_per_eV_per_atom_in_ranges_from_the_fermi_level": {"−1.5 to 0 eV": 0.5, "−0.3 to 0 eV": 0.28, "0 to 0.3 eV": 0.33, "0 to 1.5 eV": 0.38}, "shares_at_the_fermi_level_percent": {"Y 4d": 62, "C 2p": 17, "the rest": 21}, "states_at_the_fermi_level_per_eV_per_atom_of_its_element": {"Y 4d": 0.41, "C 2p": 0.11}}, "structure": {"cell": {"a": 7.051, "b": 3.556, "c": 10.636}, "sites": [["Y", "2e", 0.25, 0, 0.0376], ["Y", "4j", 0.0129, 0.5, 0.2809], ["Mg", "2e", 0.25, 0, 0.4894], ["C", "2e", 0.25, 0, 0.2786], ["C", "4j", 0.0079, 0.5, 0.9383]], "relaxed_in": "r²SCAN+rVV10", "starting_structure": "a guess, made by putting other elements into another crystal's structure, and relaxing or resizing it with learned potentials"}, "ground_state": {"method": "r²SCAN+rVV10", "program": "our DFT code", "energy_above_hull_meV_per_atom": 0, "magnetic_order": "none"}, "notes_on_the_results": {"notes": ["Within 1.5 eV of the Fermi level the density of states, per eV and atom and averaged over about 0.1 eV, is highest (0.93) at −1.25 eV. It stays above half of that from −1.38 to −0.98 eV. Within 1.5 eV of the Fermi level it is lowest (0.26) at −0.10 eV."]}, "run_times": {"this_property": ["Our DFT code, r²SCAN+rVV10 single point with density of states (14 atoms, 200 k-points, 1,260-point k-mesh for the density of states): 27 s on 16 vCPUs (AMD EPYC)."]}}